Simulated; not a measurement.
{"series": "O at the Σ5 (310)[001] symmetric tilt boundary of fcc metals", "what_changes": "the host", "about": "These values are gathered from the members' own records, and the series may have further members that aren't given here. A pair of members is compared in the methods that have both. The methods disagree on it if two put it in opposite orders, each by more than any stated margin, and it's otherwise too close to tell if one is within that margin. Signs are counted likewise. A percentage is null where the mean size is within the margin. Agreement between methods doesn't show that they're right.", "quantities": [{"quantity": "segregation energy, in eV: the guest's lowest form at the boundary less its lowest in the bulk, so negative where it's bound", "methods_and_checks": ["r²SCAN relaxations, from a learned potential's search, with the other methods as single points on those structures, scaled to their own lattices. They're at 0 K, with one guest in a small periodic cell. In our tests on 14 cases in metals, twice the area moved the lowest segregation energy by 0.04 eV on average (6% of the mean size, and at most 0.20 eV), and the change in the work of separation by 0.05 eV on average (5% of the mean size, and at most 0.39 eV). Harder searches on other potentials found a form over 0.05 eV lower, in the bulk or at the boundary, in none of 40 random cases, and on the faces in 1 of 40. This sort missed its lab check, of segregation energies in metals. Differences between guests' enthalpies in one metal were off by 0.43 eV, or 139% of their measured size. The median of three of our higher-energy boundaries stood for a polycrystal. Ours is the lowest site's energy at 0 K, while a measurement is made hot, and averages over many sites."], "members": [{"member": "Al", "r²SCAN": -0.2, "PBEsol": -0.13, "RPBE": -0.13}, {"member": "Cu", "r²SCAN": -1.06, "PBEsol": -1.04, "RPBE": -0.88}, {"member": "Rh", "r²SCAN": -1.35, "PBEsol": -1.53, "RPBE": -1.27}, {"member": "Ir", "r²SCAN": -1.51, "PBEsol": -1.67, "RPBE": -1.41}, {"member": "Au", "note": "A form that counts at the boundary moves three or more of the host's atoms by over 0.6 Å in this narrow cell, so its energy may depend on the coverage. ", "r²SCAN": -0.59, "PBEsol": -0.85, "RPBE": -0.57}], "agreement": {"margin": 0.05, "all methods": {"on_each_member's_sign": {"agree": 5, "disagree": 0}, "on_each_pair's_order": {"agree": 10, "disagree": 0}}, "PBEsol against r²SCAN": {"on_each_member's_sign": {"agree": 5, "disagree": 0}, "on_each_pair's_order": {"agree": 10, "disagree": 0}, "mean_difference": -0.102, "mean_absolute_difference_as_percent_of_the_mean_size": 14.6, "mean_absolute_difference_in_changes_between_members_as_percent_of_their_mean_size": 25.4}, "RPBE against r²SCAN": {"on_each_member's_sign": {"agree": 5, "disagree": 0}, "on_each_pair's_order": {"agree": 10, "disagree": 0}, "mean_difference": 0.09, "mean_absolute_difference_as_percent_of_the_mean_size": 9.6, "mean_absolute_difference_in_changes_between_members_as_percent_of_their_mean_size": 10.4}}}, {"quantity": "change in the ideal work of separation, in eV for each guest, when the boundary is parted into two free faces, with the guest in its lowest form on or just under either face", "methods_and_checks": ["r²SCAN relaxations, from a learned potential's search, with the other methods as single points on those structures, scaled to their own lattices. They're at 0 K, with one guest in a small periodic cell. In our tests on 14 cases in metals, twice the area moved the lowest segregation energy by 0.04 eV on average (6% of the mean size, and at most 0.20 eV), and the change in the work of separation by 0.05 eV on average (5% of the mean size, and at most 0.39 eV). Harder searches on other potentials found a form over 0.05 eV lower, in the bulk or at the boundary, in none of 40 random cases, and on the faces in 1 of 40. This sort passed its lab check, of the sign of a guest's effect on cohesion in metals. Most of those measurements are loose, and the size of the change is unchecked."], "members": [{"member": "Al", "r²SCAN": -0.32, "PBEsol": -0.32, "RPBE": -0.44}, {"member": "Cu", "r²SCAN": -1.12, "PBEsol": -1.25, "RPBE": -1.1}, {"member": "Rh", "r²SCAN": -2.1, "PBEsol": -2.26, "RPBE": -2.17}, {"member": "Ir", "r²SCAN": -2.75, "PBEsol": -2.91, "RPBE": -2.89}, {"member": "Au", "note": "A form that counts at the boundary moves three or more of the host's atoms by over 0.6 Å in this narrow cell, so its energy may depend on the coverage. A form that counts on the faces moves three or more of the host's atoms by over 0.6 Å in this narrow cell, so its energy may depend on the coverage. ", "r²SCAN": -0.88, "PBEsol": -1.04, "RPBE": -0.84}], "agreement": {"margin": 0.05, "all methods": {"on_each_member's_sign": {"agree": 5, "disagree": 0}, "on_each_pair's_order": {"agree": 10, "disagree": 0}}, "PBEsol against r²SCAN": {"on_each_member's_sign": {"agree": 5, "disagree": 0}, "on_each_pair's_order": {"agree": 10, "disagree": 0}, "mean_difference": -0.122, "mean_absolute_difference_as_percent_of_the_mean_size": 8.5, "mean_absolute_difference_in_changes_between_members_as_percent_of_their_mean_size": 5.8}, "RPBE against r²SCAN": {"on_each_member's_sign": {"agree": 5, "disagree": 0}, "on_each_pair's_order": {"agree": 10, "disagree": 0}, "mean_difference": -0.054, "mean_absolute_difference_as_percent_of_the_mean_size": 5.4, "mean_absolute_difference_in_changes_between_members_as_percent_of_their_mean_size": 8.2}}}]}